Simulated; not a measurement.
{"series": "Wet etching by HF with H₃O⁺, with 3 further water molecules: M(OH)–OMOH", "what_changes": "the element M", "about": "These values are gathered from the members' own records, and the series may have further members that aren't given here. A pair of members is compared in the methods that have both. The methods disagree on it if two put it in opposite orders, each by more than any stated margin, and it's otherwise too close to tell if one is within that margin. Signs are counted likewise. A percentage is null where the mean size is within the margin. Agreement between methods doesn't show that they're right.", "quantities": [{"quantity": "the free-energy barrier at 25 °C, in kJ/mol, as the largest rise from the separate reactants, their complex or an intermediate", "methods_and_checks": ["Each cluster is a free molecule, whose name gives the bond that breaks after a dash, or as atoms 1 and 2 of its SMILES, and one step's rate isn't a film's etch rate. The functionals' values are def2-TZVPD single points by PySCF 2.15.1, in SMD water unless another continuum is named, on B3LYP-D4's structures, which a learned potential proposed, and with B3LYP-D4's vibrations. Any CCSD(T) is Psi4 1.11's DLPNO, with MP2's correction to the basis limit and ωB97M-V's solvation. The separate reactants are the cluster alone, and the etchant with its waters, each at 1 mol/L but for water, which is pure. Every method's barrier is along the path whose top is the lowest found by ωB97M-V, though it may start from a minimum beside that path, and every method's highest free energy is on that same path, which needn't be the lowest by the other methods. These calculations missed their check against measurements. ωB97M-V's barriers are 13 kJ/mol (17%) off on average for molecules in water, and order 49 of 53 clearly different pairs rightly, but its differences are about as far off as the measured ones are large. Against films' etch rates it's 27 kJ/mol (30%) off for Si, Ge and their compounds, and 44 (54%) too low for metals' oxides. It orders only 24 of 35 clear pairs of films rightly, and wrongly makes nitride faster than silica in dilute HF, and Ge slower than Si in H₂O₂.", "The etchant's parts start together, and the cost of bringing them together from a dilute bath is left out.", {"for": ["Sn(OH)–OSnOH"], "about": "A metal starts with at most four neighbours here, fewer than it has in many solids, and so may react far more easily than its film. Its levels include its uptake of water, which is taken to be fast, so they aren't like for like with a nonmetal's. It can take up only the case's own few waters, which it shares with any second metal, so it may still have too few."}], "members": [{"member": "Ge(OH)–OGeOH", "note": "Associative. Its zero leaves out the coming together of HF and H₃O⁺ from a dilute bath, whose free energy is +21 kJ/mol by ωB97M-V at 1 mol/L, from three waters round each.", "ωB97M-V": 22.0, "PBE0-D3(BJ)": 30.8, "r²SCAN-D4": 28.7, "LC-ωPBE-D3(BJ)": 26.2, "ωB97M-V in C-PCM": 24.2}, {"member": "Sn(OH)–OSnOH", "note": "Binding first. Its zero leaves out the coming together of HF and H₃O⁺ from a dilute bath, whose free energy is +21 kJ/mol by ωB97M-V at 1 mol/L, from three waters round each. Its record lists a doubt.", "ωB97M-V": 37.3, "PBE0-D3(BJ)": 40.7, "r²SCAN-D4": 37.7, "LC-ωPBE-D3(BJ)": 38.9, "ωB97M-V in C-PCM": 39.1}], "agreement": {"margin": 4.0, "all methods": {"on_each_member's_sign": {"agree": 2, "disagree": 0}, "on_each_pair's_order": {"agree": 1, "disagree": 0}}, "PBE0-D3(BJ) against ωB97M-V": {"on_each_member's_sign": {"agree": 2, "disagree": 0}, "on_each_pair's_order": {"agree": 1, "disagree": 0}, "mean_difference": 6.1, "mean_absolute_difference_as_percent_of_the_mean_size": 20.6, "mean_absolute_difference_in_changes_between_members_as_percent_of_their_mean_size": 35.3}, "r²SCAN-D4 against ωB97M-V": {"on_each_member's_sign": {"agree": 2, "disagree": 0}, "on_each_pair's_order": {"agree": 1, "disagree": 0}, "mean_difference": 3.55, "mean_absolute_difference_as_percent_of_the_mean_size": 12.0, "mean_absolute_difference_in_changes_between_members_as_percent_of_their_mean_size": 41.2}, "LC-ωPBE-D3(BJ) against ωB97M-V": {"on_each_member's_sign": {"agree": 2, "disagree": 0}, "on_each_pair's_order": {"agree": 1, "disagree": 0}, "mean_difference": 2.9, "mean_absolute_difference_as_percent_of_the_mean_size": 9.8, "mean_absolute_difference_in_changes_between_members_as_percent_of_their_mean_size": 17.0}, "ωB97M-V in C-PCM against ωB97M-V": {"on_each_member's_sign": {"agree": 2, "disagree": 0}, "on_each_pair's_order": {"agree": 1, "disagree": 0}, "mean_difference": 2.0, "mean_absolute_difference_as_percent_of_the_mean_size": 6.7, "mean_absolute_difference_in_changes_between_members_as_percent_of_their_mean_size": 2.6}}}, {"quantity": "the path's highest free energy above the separate reactants at 25 °C, in kJ/mol", "methods_and_checks": ["Each cluster is a free molecule, whose name gives the bond that breaks after a dash, or as atoms 1 and 2 of its SMILES, and one step's rate isn't a film's etch rate. The functionals' values are def2-TZVPD single points by PySCF 2.15.1, in SMD water unless another continuum is named, on B3LYP-D4's structures, which a learned potential proposed, and with B3LYP-D4's vibrations. Any CCSD(T) is Psi4 1.11's DLPNO, with MP2's correction to the basis limit and ωB97M-V's solvation. The separate reactants are the cluster alone, and the etchant with its waters, each at 1 mol/L but for water, which is pure. Every method's barrier is along the path whose top is the lowest found by ωB97M-V, though it may start from a minimum beside that path, and every method's highest free energy is on that same path, which needn't be the lowest by the other methods. These calculations missed their check against measurements. ωB97M-V's barriers are 13 kJ/mol (17%) off on average for molecules in water, and order 49 of 53 clearly different pairs rightly, but its differences are about as far off as the measured ones are large. Against films' etch rates it's 27 kJ/mol (30%) off for Si, Ge and their compounds, and 44 (54%) too low for metals' oxides. It orders only 24 of 35 clear pairs of films rightly, and wrongly makes nitride faster than silica in dilute HF, and Ge slower than Si in H₂O₂.", "The etchant's parts start together, and the cost of bringing them together from a dilute bath is left out.", {"for": ["Sn(OH)–OSnOH"], "about": "A metal starts with at most four neighbours here, fewer than it has in many solids, and so may react far more easily than its film. Its levels include its uptake of water, which is taken to be fast, so they aren't like for like with a nonmetal's. It can take up only the case's own few waters, which it shares with any second metal, so it may still have too few."}]}]}